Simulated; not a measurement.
{"series": "Pairs of Si on a site of As with a defect on a site of Ga in zinc-blende GaAs, at the charge -3", "what_changes": "the partner", "about": "These values are gathered from the members' own records, and the series may have further members that aren't given here. A pair of members is compared in the methods that have both. The methods disagree on it if two put it in opposite orders, each by more than any stated margin, and it's otherwise too close to tell if one is within that margin. Signs are counted likewise. A percentage is null where the mean size is within the margin. Agreement between methods doesn't show that they're right.", "quantities": [{"quantity": "the relaxation volume with the Fermi level tied to the valence band's edge, in Å³", "methods_and_checks": ["Plane-wave PAW DFT, from supercells' stresses, with each method on its own lattice. Against measurements, and as a share of their mean size, HSE06 missed the volumes of 12 dopants in Si, Ge, GaAs and diamond by 20% on average, the pressure shifts of 16 levels in Si, Ge, GaAs and InP by 19%, and the traceless dipoles of 6 defects in Si and diamond by 26%, with every clear sign right. Most of those levels' shifts are largely the band's own. No other host was checked, and so no oxide or nitride."], "members": [{"member": "Cu on a site of Ga", "note": "In the search this pair lay above its separated parts at every Fermi level, so it isn't bound, and would last only while they can't move. This volume probably depends on the supercell.", "HSE06": -1.2, "DD-r²SCAN": -1.7, "r²SCAN": -2.4}, {"member": "a vacancy of Ga", "note": "In the search this pair lay above its separated parts at every Fermi level, so it isn't bound, and would last only while they can't move.", "HSE06": -13.0, "DD-r²SCAN": -11.8, "r²SCAN": -12.9}], "agreement": {"margin": 0.7, "all methods": {"on_each_member's_sign": {"agree": 2, "disagree": 0}, "on_each_pair's_order": {"agree": 1, "disagree": 0}}, "DD-r²SCAN against HSE06": {"on_each_member's_sign": {"agree": 2, "disagree": 0}, "on_each_pair's_order": {"agree": 1, "disagree": 0}, "mean_difference": 0.35, "mean_absolute_difference_as_percent_of_the_mean_size": 12.0, "mean_absolute_difference_in_changes_between_members_as_percent_of_their_mean_size": 14.4}, "r²SCAN against HSE06": {"on_each_member's_sign": {"agree": 2, "disagree": 0}, "on_each_pair's_order": {"agree": 1, "disagree": 0}, "mean_difference": -0.55, "mean_absolute_difference_as_percent_of_the_mean_size": 9.2, "mean_absolute_difference_in_changes_between_members_as_percent_of_their_mean_size": 11.0}}}]}